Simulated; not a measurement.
{"formula": "Fr2YInCl6", "space_group": "Fm-3m", "property": "relaxed structure and formation energy", "method": {"name": "r²SCAN+rVV10", "program": "dft", "known_error": "On compounds with a large volume per atom in our tests, it missed measured formation enthalpies by 0.06 eV per atom and volumes by 1.7% on average."}, "notes": ["A learned potential took the relaxation's first steps, and DFT finished it. No distortion of lower symmetry was looked for, except any that an order of spins or orbitals brings, so the crystal may be unstable against one.", "The values with spin–orbit coupling rest on a further run, with no atom moved. All the others leave it out.", "The hull is built from a list of measured and predicted phases of these elements, in the same method. Most of those were relaxed by a learned potential and then loosely by DFT, which in a few left the potential's cell as it was.", "Our list of phases has no other structure of this formula, so none was compared.", "Nearly all the compounds of Fr from which the hull is built are copies of like elements' compounds, so a missing competing phase is likelier than usual.", "Francium has no stable isotope, so this crystal is radioactive.", "The gap of a halide in r²SCAN+rVV10 is typically 25 to 35% too narrow, by our tests."], "structure": {"cell": {"a": 11.22}, "sites": [["Fr", "8c", 0.25, 0.25, 0.25], ["Y", "4a", 0, 0, 0], ["In", "4b", 0.5, 0.5, 0.5], ["Cl", "24e", 0.2333, 0, 0]], "relaxed_in": "r²SCAN+rVV10", "before_relaxation": {"source": "a guess, made by putting other elements into another crystal's structure, with its cell estimated from like compounds, by learned potentials and a fit to DFT's volumes", "space_group": "Fm-3m", "cell": {"a": 11.354}, "sites": [["Fr", "8c", 0.25, 0.25, 0.25], ["Y", "4a", 0, 0, 0], ["In", "4b", 0.5, 0.5, 0.5], ["Cl", "24e", 0.2337, 0, 0]]}}, "values": {"formation_energy_eV_per_atom": -2.233, "energy_above_hull_meV_per_atom": 38, "band_gap_eV": 3.38, "gap_is_direct": true, "least_direct_gap_eV": 3.38, "density_g_per_cm3": 4.06, "volume_Å3_per_atom": 35.31, "magnetic_order": "none", "formation_energy_with_spin_orbit_eV_per_atom": -2.231, "band_gap_with_spin_orbit_eV": 3.36, "least_direct_gap_with_spin_orbit_eV": 3.36, "dimensions_of_bonding": 3, "is_polar": false, "nearest_neighbours_Å": {"Y–Cl": 2.62, "In–Cl": 2.99, "Fr–Cl": 3.97}, "neighbours": {"Fr": "12 Cl at 3.97 Å [FrCl₁₂ cuboctahedron]", "Y": "6 Cl at 2.62 Å [YCl₆ octahedron]", "In": "6 Cl at 2.99 Å [InCl₆ octahedron]", "Cl": "1 Y at 2.62 Å, 1 In at 2.99 Å and 4 Fr at 3.97 Å"}, "lowest_mixture_of_other_formulas": [{"formula": "Fr3Y2Cl9", "space_group": "R-3c", "share_of_atoms": 0.7, "formation_energy_eV_per_atom": -2.606, "structure_is_by_analogy": true}, {"formula": "Fr3In2Cl9", "space_group": "R-3c", "share_of_atoms": 0.233, "formation_energy_eV_per_atom": -1.916, "structure_is_by_analogy": true}, {"formula": "In", "share_of_atoms": 0.067}], "energy_above_that_mixture_meV_per_atom": 38}, "notes_on_the_results": {"notes": ["Through its 6 Cl, Y shares corners with 6 In. Through its 6 Cl, In shares corners with 6 Y. That count leaves out Fr.", "The formation energy is relative to bcc Fr (a calculated form, as the solid has never been made), hcp Y (ferromagnetic in r²SCAN+rVV10, unlike the real metal; the moments lower that metal by about 40 meV per Y atom), fcc In and Cl₂ molecules.", "The relaxed crystal is itself among the listed phases, one built by analogy with a form of Cs₂YInCl₆.", "No moments survive from a start with parallel spins.", "The band gap is direct, at L."]}, "run_times": {"relaxation_and_ground_state": ["The learned potential PET-MAD, first guess at the structure, which DFT may not use (10 atoms): 20 s on 4 vCPUs (AMD EPYC).", "r²SCAN+rVV10 single point, 2 runs (10 atoms): 20 s (16 k-points) and 43 s (3×3×3 k-mesh, spin-polarised) on 4 vCPUs (Intel Xeon).", "r²SCAN+rVV10 relaxation (10 atoms, 3×3×3 k-mesh, 5 steps): 79 s on 4 vCPUs (Intel Xeon).", "r²SCAN+rVV10 relaxation (10 atoms, 5×5×5 k-mesh, 2 steps): 15 s on 16 vCPUs (Intel Xeon).", "r²SCAN+rVV10 single point with band energies, 2 runs (10 atoms, 3×3×3 k-mesh): 21 s (bands at 3 k-points) and 27 s (bands at 21 k-points) on 4 vCPUs (Intel Xeon).", "r²SCAN+rVV10+SOC single point with band energies (10 atoms, 16 k-points, bands at 7 k-points): 34 s on 16 vCPUs (Intel Xeon).", "Together these used 27 vCPU-minutes."]}}